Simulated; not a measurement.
{"series": "Ordered monolayers: R–OH → RO* + H*; bare tetragonal SrTiO₃(001), SrO-ended; 3.30 molecules per nm²", "what_changes": "the tail", "about": "These values are gathered from the members' own records, and the series may have further members that aren't given here. A pair of members is compared in the methods that have both. The methods disagree on it if two put it in opposite orders, each by more than any stated margin, and it's otherwise too close to tell if one is within that margin. Signs are counted likewise. A percentage is null where the mean size is within the margin. Agreement between methods doesn't show that they're right.", "quantities": [{"quantity": "the energy of the equation, per molecule, in eV", "methods_and_checks": ["Plane-wave PAW DFT in VASP 6.6.1, at 0 K with no vibrations. rev-vdW-DF2 relaxed the structures, and r²SCAN+rVV10, optB88-vdW and BEEF-vdW are single points on those. This slab is thin: with four more planes, one layer's change of work function grew by 0.29 eV (12%), and the energy moved by at most 0.05 eV (4%). These calculations missed our marks against measured monolayers, as their changes of work function are off by 69 to 87%, mostly too negative, and their energies are unchecked. A second, harder search of 55 random layers found a packing over 0.1 eV lower for 3 of them, by up to 0.3 eV (16%). It moved their changes of work function, which depend strongly on the packing, by about 0.14 eV (12%) on average, and by up to 1.6 eV."], "members": [{"member": "R = butyl", "rev-vdW-DF2": -1.59, "r²SCAN+rVV10": -1.74, "optB88-vdW": -1.81, "BEEF-vdW": -1.29}, {"member": "R = phenyl", "rev-vdW-DF2": -1.84, "r²SCAN+rVV10": -2.02, "optB88-vdW": -2.05, "BEEF-vdW": -1.61}, {"member": "R = octyl", "rev-vdW-DF2": -1.85, "r²SCAN+rVV10": -1.98, "optB88-vdW": -2.18, "BEEF-vdW": -1.6}, {"member": "R = 1H,1H,2H,2H-perfluorodecyl", "rev-vdW-DF2": -1.93, "r²SCAN+rVV10": -2.26, "optB88-vdW": -2.52, "BEEF-vdW": -1.95}, {"member": "R = dodecyl", "rev-vdW-DF2": -2.2, "r²SCAN+rVV10": -2.34, "optB88-vdW": -2.67, "BEEF-vdW": -1.87}, {"member": "R = octadecyl", "rev-vdW-DF2": -2.75, "r²SCAN+rVV10": -2.88, "optB88-vdW": -3.43, "BEEF-vdW": -2.28}], "agreement": {"margin": 0.1, "all methods": {"on_each_member's_sign": {"agree": 6, "disagree": 0}, "on_each_pair's_order": {"agree": 11, "disagree": 0, "too_close_to_tell": 4}}, "r²SCAN+rVV10 against rev-vdW-DF2": {"on_each_member's_sign": {"agree": 6, "disagree": 0}, "on_each_pair's_order": {"agree": 11, "disagree": 0, "too_close_to_tell": 4}, "mean_difference": -0.177, "mean_absolute_difference_as_percent_of_the_mean_size": 8.7, "mean_absolute_difference_in_changes_between_members_as_percent_of_their_mean_size": 16.7}, "optB88-vdW against rev-vdW-DF2": {"on_each_member's_sign": {"agree": 6, "disagree": 0}, "on_each_pair's_order": {"agree": 12, "disagree": 0, "too_close_to_tell": 3}, "mean_difference": -0.417, "mean_absolute_difference_as_percent_of_the_mean_size": 20.6, "mean_absolute_difference_in_changes_between_members_as_percent_of_their_mean_size": 51.7}, "BEEF-vdW against rev-vdW-DF2": {"on_each_member's_sign": {"agree": 6, "disagree": 0}, "on_each_pair's_order": {"agree": 11, "disagree": 0, "too_close_to_tell": 4}, "mean_difference": 0.26, "mean_absolute_difference_as_percent_of_the_mean_size": 13.2, "mean_absolute_difference_in_changes_between_members_as_percent_of_their_mean_size": 40.2}}}, {"quantity": "the change of work function, in eV", "methods_and_checks": ["Plane-wave PAW DFT in VASP 6.6.1, at 0 K with no vibrations. rev-vdW-DF2 relaxed the structures, and r²SCAN+rVV10, optB88-vdW and BEEF-vdW are single points on those. This slab is thin: with four more planes, one layer's change of work function grew by 0.29 eV (12%), and the energy moved by at most 0.05 eV (4%). These calculations missed our marks against measured monolayers, as their changes of work function are off by 69 to 87%, mostly too negative, and their energies are unchecked. A second, harder search of 55 random layers found a packing over 0.1 eV lower for 3 of them, by up to 0.3 eV (16%). It moved their changes of work function, which depend strongly on the packing, by about 0.14 eV (12%) on average, and by up to 1.6 eV."], "members": [{"member": "R = butyl", "rev-vdW-DF2": 1.15, "r²SCAN+rVV10": 1.31, "optB88-vdW": 1.17, "BEEF-vdW": 1.24}, {"member": "R = phenyl", "rev-vdW-DF2": 2.12, "r²SCAN+rVV10": 2.3, "optB88-vdW": 2.14, "BEEF-vdW": 2.24}, {"member": "R = octyl", "rev-vdW-DF2": 1.33, "r²SCAN+rVV10": 1.51, "optB88-vdW": 1.36, "BEEF-vdW": 1.43}, {"member": "R = 1H,1H,2H,2H-perfluorodecyl", "rev-vdW-DF2": 2.32, "r²SCAN+rVV10": 2.51, "optB88-vdW": 2.35, "BEEF-vdW": 2.43}, {"member": "R = dodecyl", "rev-vdW-DF2": 1.22, "r²SCAN+rVV10": 1.39, "optB88-vdW": 1.25, "BEEF-vdW": 1.31}, {"member": "R = octadecyl", "rev-vdW-DF2": 1.18, "r²SCAN+rVV10": 1.34, "optB88-vdW": 1.2, "BEEF-vdW": 1.26}], "agreement": {"margin": 0.3, "all methods": {"on_each_member's_sign": {"agree": 6, "disagree": 0}, "on_each_pair's_order": {"agree": 8, "disagree": 0, "too_close_to_tell": 7}}, "r²SCAN+rVV10 against rev-vdW-DF2": {"on_each_member's_sign": {"agree": 6, "disagree": 0}, "on_each_pair's_order": {"agree": 8, "disagree": 0, "too_close_to_tell": 7}, "mean_difference": 0.173, "mean_absolute_difference_as_percent_of_the_mean_size": 11.2, "mean_absolute_difference_in_changes_between_members_as_percent_of_their_mean_size": 2.5}, "optB88-vdW against rev-vdW-DF2": {"on_each_member's_sign": {"agree": 6, "disagree": 0}, "on_each_pair's_order": {"agree": 8, "disagree": 0, "too_close_to_tell": 7}, "mean_difference": 0.025, "mean_absolute_difference_as_percent_of_the_mean_size": 1.6, "mean_absolute_difference_in_changes_between_members_as_percent_of_their_mean_size": 1.0}, "BEEF-vdW against rev-vdW-DF2": {"on_each_member's_sign": {"agree": 6, "disagree": 0}, "on_each_pair's_order": {"agree": 8, "disagree": 0, "too_close_to_tell": 7}, "mean_difference": 0.0983, "mean_absolute_difference_as_percent_of_the_mean_size": 6.3, "mean_absolute_difference_in_changes_between_members_as_percent_of_their_mean_size": 3.1}}}]}